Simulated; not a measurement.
{"film": "amorphous Ga₂O₃", "defect": "one H in an oxygen vacancy", "series": "Single H atoms in oxygen vacancies in amorphous Ga₂O₃, from site to site", "method": "Plane-wave PAW DFT in our DFT code, at the one k-point (¼, ¼, ¼) and at the film's own fixed lattice. r²SCAN found the structures, with the middle of a smooth cutoff at 330 eV in the searches and then at 540 eV. HSE06, DD-PBE0 and HISS are single points at those structures, at 510 eV. DD-PBE0 has 1/ε∞ = 0.307 of exact exchange, by the film's calculated ε∞, and HISS is a double range-separated hybrid. An even number of electrons was relaxed without spin, and then tested for a lower magnetic state in r²SCAN, but in the hybrids only at saddles with a narrow gap. \"HSE06, relaxed\" is no single point, but has each structure converged again in HSE06. At each charge DFT relaxed starting structures about the site, and for a full shell that stayed there a learned potential proposed more. The lowest form at the site was taken, which needn't be the lowest in the cell. Where hops were searched, it then settled, step by step, into any lower minimum that it reaches with its electrons kept, either over less than 0.2 eV or, if that minimum is no hop away, by a way no higher than its lowest hop. Values are for the settled form unless they say otherwise. Only forms with the H on metal were searched, and a hydroxyl beside trapped electrons may lie lower. Further electrons count as the defect's if a metal within 4.2 Å of the H has a good share of them, so their trap may be a new bond beside it. Some starts at −1 moved metals or an O by 1 to 3 Å to make room for one, and how fast such a form arises is unknown. The learned potential followed up only the first round of those starts, and only where that gave a new or lower form. A hop moves an O or H by over 1.5 Å to another site, or changes what an H is bonded to. It keeps any trapped electrons at every minimum and saddle on its way, and in r²SCAN has a barrier back of at least 0.15 eV. Its barrier is r²SCAN's highest saddle over the start, with no zero-point energy or correction for images. Where it has several, those within 0.1 eV of that one were tested too, and some lower ones, as where its prefactor is large. Its rate adds the waiting time over any of them that lengthens the wait by a quarter or more in some method. An untested one may still be the slowest. A rate is along that one way, and counts no time in any minimum but the start. A hop's end may fall further. A single hop may be undone, so these aren't the activation energies of diffusion. Climbing-image nudged elastic bands (NEBs) ran towards the likeliest neighbouring minima. A saddle was sought at each hump, and any that converged was relaxed down both sides, until saddles, or NEBs with no hump, joined the two ends, or a few rounds had run. The lowest hops found are given, with each sort of end in turn. Rates are from harmonic transition-state theory with quantum modes and no thermal expansion, times Skodje and Truhlar's tunnelling factor for a parabolic barrier. A prefactor is one saddle's rate divided by exp(−barrier/kT), so it includes the zero-point energy, which the barrier leaves out. Every method's rate has r²SCAN's prefactor, in which any other mode within 15 cm⁻¹ of zero counts as 15. The modes are the whole cell's, at the lower cutoff. Structures and charges are r²SCAN's. In, Ga and Zn count as bonded to O within 2.65, 2.35 and 2.5 Å, and to H within 2.45, 2.2 and 2.25. A bond to O is broken or made if it passes that by 0.15 Å on both sides. Coordinates are in Å from the O, the vacant site, the H or the middle of two H.", "film's_making": "The film is modelled by 8 cubic, periodic and stoichiometric cells of 180 atoms, with no surface and no hydrogen of their own. A learned potential cooled each from a melt, at 10 K/ps from 1,900 to 700 K, at no pressure. r²SCAN relaxed the cells to zero pressure, though a cube keeps a shear stress of about 1 GPa, and aged them: it put a vacancy (neutral, and +2) or a proton at each O, or a hydride beside each metal atom, relaxed, undid that and relaxed again, and kept any form that was over 0.04 eV lower with no O–O or metal–metal bond. A wider search can still find lower ones. A sputtered or ALD film isn't made so, and its structure may differ.", "known_errors": "At 34 sites r²SCAN's search was repeated with twice the effort and another seed. Of their 50 lowest barriers, 37 stayed within 0.05 eV. The rest moved by a median of 24%, and three several-fold, mostly as the defect began in another form. At the full cutoff and with opposite finite differences, 12 hops' r²SCAN prefactors moved by 0.08 of a decade (root mean square; 20%), but the harmonic approximation itself wasn't tested. Converged again in cells eight times as large, in r²SCAN at the lower cutoff, 61 barriers moved by 0.10 eV (root mean square; 12% of their mean), and most where the defect rearranges the film widely. Nine more had saddles whose filled level lay over r²SCAN's conduction edge or within 0.3 eV of it, and at least four of those ionised. Even with their electrons kept at the defect, the nine fell by 25% on average (17% in HSE06 at those structures), and two by over 75%. At the same structures, 31 r²SCAN barriers differed in VASP by 0.05 eV (root mean square; 6%). Against the RPA at the same structures, 36 barriers of defects with H were on average 12% lower in r²SCAN, and 7 to 8% in HSE06 and DD-PBE0, while HISS's scattered by 12%. For 24 of bare vacancies, the root mean square difference was 5% in HSE06 and DD-PBE0, 10% in r²SCAN and 14% in HISS.", "lab_check": "We found no measured barrier or rate that is known to be this defect's, so these values are unchecked. Models of films' anneals and transistors' drift that were built on like calculations have missed their tests against measurements.", "cell": {"atoms": "Ga72 O108", "side_Å": 12.95, "film's_density_g/cm³": 5.26}, "site": "cell 1, site 108 (Ga3), an O that was chosen at random, apart from its cell's others", "charges": [{"charge": "+1", "start": {"vacant_O_site_in_the_perfect_film": {"its_metals_(and_how_many_O_each_has)": "Ga at 1.81 Å (5 O), Ga at 1.89 Å (5 O), Ga at 1.90 Å (4 O)", "Bader_charge_e": -1.32, "electron's_potential_energy_over_the_mean_at_O_eV": -0.1}, "hydrogen_is": "H on metal", "hydrogen": [{"nearest_O_Å": 2.538, "its_metals": "Ga at 1.64 Å (4 O), Ga at 1.85 Å (4 O)", "Bader_charge_e": -0.46}]}, "search": "36 relaxations at neighbouring places, 24 NEBs and 33 saddles", "hops": [{"hop": "from H on metal to a hydroxyl", "saddles_on_the_way": 1, "H_moves_Å": [2.82], "film's_change": {"furthest_move": "Ga by 0.71 Å", "move_over_0.5_Å": "1 Ga", "bonds_broken": "2 Ga–O"}, "saddle": {"its_unstable_mode_moves_most": "H", "hydrogen": [{"nearest_O_Å": 1.41, "next_O_Å": 2.64, "between_those_O_Å": 3.02, "nearest_O's_metals": "Ga at 1.84 Å (4 O), Ga at 1.86 Å (4 O)", "its_metals": "Ga at 1.67 Å (3 O)", "Bader_charge_e": 0.04}], "atoms_within_3.5_Å_of_the_moving_H_xyz": "H 0.00 0.00 0.00; O 1.08 0.74 0.52; Ga -1.09 -1.09 0.66; Ga 0.53 2.49 0.45; O -1.07 -0.24 2.40; Ga 0.45 1.29 -2.50; O -0.16 -2.75 0.83; O 0.04 2.65 -1.31; Ga 2.54 0.34 1.60; Ga -2.55 0.16 -1.90; O 1.04 -0.33 -3.14; O -0.13 -2.76 -1.92; O 2.82 -1.42 1.29; O -1.32 1.02 -2.98; O -2.92 -1.47 0.98", "imaginary_wavenumber_cm⁻¹": 1126}, "end": {"hydrogen_is": "a hydroxyl", "hydrogen": [{"nearest_O_Å": 0.97, "next_O_Å": 2.63, "between_those_O_Å": 3.46, "nearest_O's_metals": "Ga at 1.93 Å (4 O), Ga at 1.99 Å (4 O)", "Bader_charge_e": 0.58}], "trapped_electrons": {"of_the_highest_filled_level": "Ga with 3 O has 19% (and gains 0.66 e), Ga with 3 O has 19% (and gains 0.62 e)", "closest_of_those_metals": "Ga–Ga at 2.44 Å, against 3.34 in the perfect film"}}, "end_over_the_start_eV": {"r²SCAN": -0.06, "HSE06": -0.12, "DD-PBE0": -0.12, "HISS": -0.1, "HSE06, relaxed": -0.12}, "barrier_eV": {"r²SCAN": 1.27, "HSE06": 1.28, "DD-PBE0": 1.31, "HISS": 1.38, "HSE06, relaxed": 1.28}, "barrier's_range_across_methods": {"eV": 0.11, "percent_of_their_mean": 9}, "zero-point_change_eV": -0.04, "rates": {"100 °C": {"prefactor_THz": 66.0, "log10_of_the_rate_per_second": {"r²SCAN": -3.3, "HSE06": -3.5, "DD-PBE0": -3.9, "HISS": -4.8, "HSE06, relaxed": -3.5}, "range_in_decades": 1.5, "H's_rate_over_D's": 3.1}, "250 °C": {"prefactor_THz": 32.0, "log10_of_the_rate_per_second": {"r²SCAN": 1.3, "HSE06": 1.2, "DD-PBE0": 0.9, "HISS": 0.2, "HSE06, relaxed": 1.2}, "range_in_decades": 1.1, "H's_rate_over_D's": 2.0}, "400 °C": {"prefactor_THz": 24.0, "log10_of_the_rate_per_second": {"r²SCAN": 3.9, "HSE06": 3.8, "DD-PBE0": 3.5, "HISS": 3.1, "HSE06, relaxed": 3.8}, "range_in_decades": 0.8, "H's_rate_over_D's": 1.7}}}, {"hop": "from H on metal to a hydroxyl", "saddles_on_the_way": 1, "H_moves_Å": [3.47], "film's_change": {"furthest_move": "Ga by 0.79 Å", "move_over_0.5_Å": "1 Ga and 1 O", "bonds_broken": "2 Ga–O"}, "saddle": {"its_unstable_mode_moves_most": "H", "hydrogen": [{"nearest_O_Å": 1.469, "its_metals": "Ga at 1.71 Å (3 O), Ga at 1.84 Å (3 O)", "Bader_charge_e": -0.15}], "atoms_within_3.5_Å_of_the_moving_H_xyz": "H 0.00 0.00 0.00; O -1.03 -0.48 0.93; Ga 1.55 0.23 0.69; Ga -0.31 0.94 -1.55; O -1.59 1.80 -0.45; Ga -1.75 1.14 1.34; O -0.79 -0.71 -2.34; O 0.89 0.76 2.36; O 2.02 -1.60 0.81; Ga -1.74 -2.15 1.02; O -0.73 -2.93 -0.42; Ga 0.07 -2.36 -2.04; O 1.85 -1.77 -1.94; O 2.92 1.53 0.64; O 0.61 1.90 -2.86", "imaginary_wavenumber_cm⁻¹": 1113}, "end": {"hydrogen_is": "a hydroxyl", "hydrogen": [{"nearest_O_Å": 0.978, "next_O_Å": 2.0, "between_those_O_Å": 2.9, "nearest_O's_metals": "Ga at 1.87 Å (4 O), Ga at 1.90 Å (4 O)", "Bader_charge_e": 0.63}], "trapped_electrons": {"in_a_bond_whose_level_is_mixed_with_r²SCAN's_highest_valence_state,_or_lies_under_it": "Ga with 3 O (and gains 0.66 e), Ga with 3 O (and gains 0.62 e)", "closest_of_those_metals": "Ga–Ga at 2.49 Å, against 3.34 in the perfect film"}}, "end_over_the_start_eV": {"r²SCAN": -0.43, "HSE06": -0.51, "DD-PBE0": -0.5, "HISS": -0.47, "HSE06, relaxed": -0.51}, "barrier_eV": {"r²SCAN": 1.4, "HSE06": 1.43, "DD-PBE0": 1.49, "HISS": 1.61, "HSE06, relaxed": 1.43}, "barrier's_range_across_methods": {"eV": 0.21, "percent_of_their_mean": 14}, "zero-point_change_eV": -0.06, "rates": {"100 °C": {"prefactor_THz": 130.0, "log10_of_the_rate_per_second": {"r²SCAN": -4.8, "HSE06": -5.2, "DD-PBE0": -6.0, "HISS": -7.6, "HSE06, relaxed": -5.2}, "range_in_decades": 2.8, "H's_rate_over_D's": 2.6}, "250 °C": {"prefactor_THz": 62.0, "log10_of_the_rate_per_second": {"r²SCAN": 0.3, "HSE06": 0.0, "DD-PBE0": -0.6, "HISS": -1.7, "HSE06, relaxed": 0.0}, "range_in_decades": 2.0, "H's_rate_over_D's": 1.9}, "400 °C": {"prefactor_THz": 47.0, "log10_of_the_rate_per_second": {"r²SCAN": 3.2, "HSE06": 3.0, "DD-PBE0": 2.5, "HISS": 1.7, "HSE06, relaxed": 3.0}, "range_in_decades": 1.6, "H's_rate_over_D's": 1.6}}}, {"hop": "from H on metal to a hydroxyl", "saddles_on_the_way": 1, "H_moves_Å": [2.02], "film's_change": {"furthest_move": "Ga by 0.71 Å", "move_over_0.5_Å": "1 Ga", "bonds_broken": "1 Ga–O"}, "saddle": {"its_unstable_mode_moves_most": "H", "hydrogen": [{"nearest_O_Å": 1.424, "next_O_Å": 2.47, "between_those_O_Å": 2.78, "nearest_O's_metals": "Ga at 1.92 Å (4 O), Ga at 1.96 Å (4 O), Ga at 2.04 Å (5 O)", "its_metals": "Ga at 1.95 Å (4 O), Ga at 1.98 Å (3 O)", "Bader_charge_e": 0.02}], "atoms_within_3.5_Å_of_the_moving_H_xyz": "H 0.00 0.00 0.00; O 0.44 -1.19 -0.65; Ga -0.11 0.48 1.89; Ga -1.52 1.23 -0.30; O -2.16 -0.34 -1.15; O 0.61 -1.27 2.04; Ga -1.34 -1.99 -0.85; Ga 1.57 -2.05 0.64; O 1.70 1.04 -2.01; Ga 1.37 -0.83 -2.42; O -0.75 2.26 -1.68; O -2.15 -0.07 2.12; O 1.48 1.86 1.86; Ga 1.04 2.65 -1.40; O -2.05 -2.54 0.80", "imaginary_wavenumber_cm⁻¹": 1249}, "end": {"hydrogen_is": "a hydroxyl", "hydrogen": [{"nearest_O_Å": 0.98, "next_O_Å": 2.5, "between_those_O_Å": 2.91, "nearest_O's_metals": "Ga at 2.00 Å (4 O), Ga at 2.05 Å (4 O), Ga at 2.10 Å (5 O)", "Bader_charge_e": 0.56}], "trapped_electrons": {"of_the_highest_filled_level": "Ga with 3 O has 15% (and gains 0.64 e), Ga with 4 O has 14% (and gains 0.62 e)", "closest_of_those_metals": "Ga–Ga at 2.51 Å, against 3.34 in the perfect film"}}, "end_over_the_start_eV": {"r²SCAN": 0.62, "HSE06": 0.57, "DD-PBE0": 0.62, "HISS": 0.72, "HSE06, relaxed": 0.57}, "barrier_eV": {"r²SCAN": 1.43, "HSE06": 1.5, "DD-PBE0": 1.6, "HISS": 1.79, "HSE06, relaxed": 1.5}, "barrier's_range_across_methods": {"eV": 0.36, "percent_of_their_mean": 23}, "zero-point_change_eV": -0.1, "rates": {"100 °C": {"prefactor_THz": 460.0, "log10_of_the_rate_per_second": {"r²SCAN": -4.6, "HSE06": -5.6, "DD-PBE0": -7.0, "HISS": -9.5, "HSE06, relaxed": -5.6}, "range_in_decades": 4.8, "H's_rate_over_D's": 3.6}, "250 °C": {"prefactor_THz": 130.0, "log10_of_the_rate_per_second": {"r²SCAN": 0.4, "HSE06": -0.3, "DD-PBE0": -1.3, "HISS": -3.1, "HSE06, relaxed": -0.3}, "range_in_decades": 3.5, "H's_rate_over_D's": 2.1}, "400 °C": {"prefactor_THz": 85.0, "log10_of_the_rate_per_second": {"r²SCAN": 3.2, "HSE06": 2.7, "DD-PBE0": 1.9, "HISS": 0.6, "HSE06, relaxed": 2.7}, "range_in_decades": 2.7, "H's_rate_over_D's": 1.8}}}]}], "note_on_the_runs": "A run of rough relaxations has up to four, with the time of all and the steps of the longest.", "run_times": ["rough r²SCAN relaxations of a search, in our DFT code, 9 runs (180 atoms): 20 to 32 s each on one H200.", "rough r²SCAN bands, with their saddles and descents, in our DFT code, 24 runs (180 atoms): 12 to 107 s each on one H200.", "r²SCAN saddle search and single point, in our DFT code, 3 runs (180 atoms): 12 to 15 s each on one H200.", "single points in HSE06, DD-PBE0, HISS, with the search for lower states, in our DFT code, 6 runs (180 atoms): 36 to 47 s each on one H200.", "HSE06 saddle search and single point, in our DFT code, 3 runs (180 atoms): 23 to 28 s each on one H200.", "r²SCAN relaxation and single point, in our DFT code, 3 runs (180 atoms): 12 to 17 s each on one H200.", "HSE06 relaxation and single point, in our DFT code, 3 runs (180 atoms): 19 s each on one H200.", "the whole cell's rough r²SCAN force constants, by finite differences, in our DFT code, 4 runs (180 atoms): 171 to 195 s each on one H200."]}